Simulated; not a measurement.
{"material": "Fd-3m Ca₂Ta₂O₇(100) on Cmce Bi₂TeO₆(010)", "family": "junctions of semiconductors and insulators", "design": {"substrate": "Bi2TeO6", "film": "Ca2Ta2O7", "fit": 1}, "method": "One abrupt interface between two stoichiometric slabs in vacuum, at 0 K, with the film strained to the substrate. Indices are on the axes of each space group's standard setting. Each crystal was relaxed beforehand in r²SCAN+rVV10 in VASP. The learned potential PET-MAD ranked its faces and endings, and with D3 chose the arrangement, and but for magnetic metals and some other magnets set the film's thinning and inner displacements and each slab's far face, which DFT holds as they are. r²SCAN+rVV10 in our DFT code (PAW, 480 eV, dipole correction) relaxed up to 6 Å on each side of the interface, and the same atoms of each slab alone, for up to three pairs of endings. The values are those of the pair with the highest work of separation less the cost of its two cuts, which is the potential's less what the bare slabs gain in DFT. Band edges are those of the unstrained bulk crystals in HSE06, plus any spin–orbit shift from r²SCAN in VASP, lined up by the atoms' potentials in each slab's middle, and followed to the interface along any field there.", "check_against_measurements": {"summary": "The valence offsets were compared with published measurements on 103 pairs, whatever face was measured, and the conduction offsets on 40, many of them derived from measured gaps. They were 0.91 and 0.93 eV off (root mean square). Half of the valence offsets were within 0.38 eV, but 19 missed by over 1 eV, and the worst by 3.9 eV. Sorted afterwards, those with a face that is said to be made neutral by a partly filled plane, or with a warning of a field, did no better than predicting no change, and those with a gap of over 6 eV were about 1.2 eV off. The work and the dipole are unchecked. About a fifth of the library was added after this comparison: most of its magnets, ordered alloys and semimetals, every crystal of over 24 atoms, and those with Pr, Nd or a noble gas.", "properties": {"valence offset": {"bar": "missed, with a mean error in a change of 0.92 eV, against a bar of 0.35 and 1.76 for predicting no change", "least_change_taken_as_resolved": "0.95 eV"}, "conduction offset": {"bar": "missed, with a mean error in a change of 0.70 eV, against a bar of 0.35 and 1.42 for predicting no change", "least_change_taken_as_resolved": "0.95 eV"}}}, "known_limit": "Our DFT code often warns that a k-mesh, which is shifted off Γ, lacks the crystal's symmetry. For 107 bulk crystals with that warning, the HSE06 gaps were within 0.1 eV of VASP's. Its effect on the slabs is untested.", "warnings": ["Nothing tests how far the two crystals would react in time, or whether this interface could be grown. Other faces, endings or oxygen contents can give very different values."], "caution": "Some of these results are doubtful; see the notes after them.", "substrate": {"formula": "Bi2TeO6", "space_group": "Cmce", "lattice_lengths_A": [5.362, 16.491, 5.373], "face": "(010)", "cells_in_the_ending": 1, "outer_planes_before_relaxing": "O₂, Bi₂ at 1.3 Å, O₂ at 2.3 Å (the cut goes through a plane of O₄, and leaves it partly filled, with O₂)", "on_the_relaxed_bare_face": "each element's outermost atom lies at a depth of 0.0 Å for O, 0.7 Å for Bi and 4.1 Å for Te", "hse06_gap_eV": 2.97, "r2scan_rvv10_gap_without_spin_orbit_coupling_eV": 2.15, "spin_orbit_coupling_included": true, "bare_ionisation_energy_eV": 7.27, "bare_electron_affinity_eV": 4.31}, "film": {"formula": "Ca2Ta2O7", "space_group": "Fd-3m", "lattice_lengths_A": [10.412, 10.412, 10.412], "face": "(100)", "cells_in_the_ending": 1, "outer_planes_before_relaxing": "O, CaTa at 1.3 Å, O at 2.0 Å, O₄ at 2.6 Å (the cut goes through a plane of O₅, and leaves it partly filled, with O)", "on_the_relaxed_bare_face": "each element's outermost atom lies at a depth of 0.0 Å for O, 1.7 Å for Ta and 1.8 Å for Ca", "note": "The lattice lengths are the unstrained crystal's, and the bare levels the strained film's.", "hse06_gap_eV": 3.71, "r2scan_rvv10_gap_without_spin_orbit_coupling_eV": 2.78, "spin_orbit_coupling_included": true, "bare_ionisation_energy_eV": 7.2, "bare_electron_affinity_eV": 3.49}, "fit": "1 cell of Ca₂Ta₂O₇(100) on 2 of Bi₂TeO₆(010), with [01-1] along [10-1], in 57.6 Å² and 185 atoms; the film is strained by +3.2% and +3.0% in the plane and −2.1% along its normal", "values": {"valence_offset_eV": 1.03, "conduction_offset_eV": 1.78, "work_of_separation_J_per_m2": 1.56, "shortest_distance_across_A": 2.14, "interface_dipole_eV": 0.96, "alignment": "staggered (type II), with the lower conduction edge in Bi₂TeO₆ and the higher valence edge in Ca₂Ta₂O₇"}, "standard_errors": {}, "definitions": {"valence_offset_eV": "The film's valence edge less the substrate's.", "conduction_offset_eV": "The film's conduction edge less the substrate's.", "work_of_separation_J_per_m2": "The energy to part the interface into two relaxed slabs, with the film still strained.", "shortest_distance_across_A": "The shortest distance between an atom of the substrate and one of the film.", "interface_dipole_eV": "How far joining raises the film's levels against the substrate's, from where a common vacuum level puts them."}, "search": ["the learned potential PET-MAD, with D3's dispersion, relaxed 32 placings, and has a work of separation of 1.61 J/m² for this one", "Bi₂TeO₆ ends, before relaxing and in one cell of its face, in O₂, Bi₂ at 1.3 Å, O₂ at 2.3 Å (the cut goes through a plane of O₄, and leaves it partly filled, with O₂)", "Ca₂Ta₂O₇ ends, before relaxing and in one cell of its face, in O, CaTa at 1.3 Å, O at 2.0 Å, O₄ at 2.6 Å (the cut goes through a plane of O₅, and leaves it partly filled, with O)"], "other_endings": [], "bonding": "shortest distance across 2.14 Å (Ta–O, the film's atom first); contacts within 1.17 times their covalent radii and 0.7 Å of both atoms' shortest: Ta–O 3.5 per nm² at 2.14–2.21 Å, O–Bi 3.5 per nm² at 2.17 Å, Ca–O 5.2 per nm² at 2.51–2.74 Å", "structure": {"cell_A": [[5.362, 5.373, 0.0], [-5.362, 5.373, 0.0], [0.0, 0.0, 60.48]], "symbols": "O O Bi Bi O O O O Te Te O O O O Bi Bi O O O O Bi Bi O O O O Te Te O O O O Bi Bi O O O O Bi Bi O O O O Te Te O O O O Bi Bi O O O O Bi Bi O O O O Te Te O O O O Bi Bi O O O O Bi Bi O O O O Te Te O O O O Bi Bi O O O O Bi Bi O O O O Te Te O O O O Bi Bi O O O Ca Ta O O O O O O Ca Ca Ta Ta O O O O O O O Ca Ca Ta Ta O O O O O O O Ca Ca Ta Ta O O O O O O O Ca Ca Ta Ta O O O O O O O Ca Ca Ta Ta O O O O O O O Ca Ca Ta Ta O O O O O O Ca Ta O", "substrate_atoms": 108, "positions_from_the_learned_potential_A": [[-1.41, 7.09, 7.8], [-4.09, 6.35, 7.8], [-2.46, 5.68, 8.85], [0.22, 2.38, 8.86], [-2.83, 7.49, 10.13], [-0.15, 5.94, 10.13], [-1.14, 9.15, 11.44], [1.54, 4.29, 11.44], [2.64, 2.68, 11.94], [-0.04, 5.38, 11.94], [1.06, 1.59, 12.4], [-1.62, 6.47, 12.4], [2.68, 3.08, 13.77], [-0.0, 10.35, 13.77], [2.68, 5.32, 14.79], [-0.0, 8.11, 14.79], [1.34, 4.03, 16.05], [4.02, 4.03, 16.05], [-4.02, 6.72, 16.09], [-1.34, 6.72, 16.09], [0.0, 0.05, 17.36], [-2.68, 8.01, 17.36], [-0.0, 7.67, 18.37], [-2.68, 5.77, 18.37], [1.34, 4.03, 19.75], [-1.34, 9.4, 19.75], [-0.0, 8.06, 20.2], [-2.68, 5.37, 20.2], [-1.34, 6.72, 20.64], [1.34, 1.34, 20.64], [-0.0, 8.45, 22.02], [2.68, 4.98, 22.02], [-0.0, 10.69, 23.03], [2.68, 2.74, 23.03], [4.02, 4.03, 24.3], [1.34, 4.03, 24.3], [-1.34, 6.72, 24.34], [-4.02, 6.72, 24.34], [-2.68, 5.43, 25.61], [0.0, 2.63, 25.61], [-2.68, 7.67, 26.62], [-0.0, 5.77, 26.62], [-1.05, 9.15, 28.09], [1.62, 4.31, 28.01], [-2.64, 8.08, 28.46], [-5.31, 5.37, 28.49], [1.09, 1.66, 28.85], [-1.58, 6.42, 28.89], [2.61, 3.17, 30.29], [0.08, 4.87, 30.26], [2.3, 5.77, 31.23], [-0.68, 9.33, 32.85], [1.61, 4.07, 32.52], [3.96, 5.97, 32.64], [-1.41, 1.72, 7.8], [1.27, 6.35, 7.8], [2.91, 5.68, 8.85], [0.22, 7.75, 8.86], [2.53, 7.49, 10.13], [-0.15, 0.56, 10.13], [-1.14, 3.77, 11.44], [-3.82, 4.29, 11.44], [2.64, 8.05, 11.94], [5.32, 5.38, 11.94], [1.06, 6.96, 12.4], [3.74, 6.47, 12.4], [-2.68, 3.08, 13.77], [-0.0, 4.98, 13.77], [-2.68, 5.32, 14.79], [-0.0, 2.74, 14.79], [1.34, 9.4, 16.05], [-1.34, 4.03, 16.05], [1.34, 6.72, 16.09], [-1.34, 1.34, 16.09], [0.0, 5.43, 17.36], [2.68, 8.01, 17.36], [-0.0, 2.29, 18.37], [2.68, 5.77, 18.37], [-4.02, 4.03, 19.75], [-1.34, 4.03, 19.75], [-0.0, 2.69, 20.2], [2.68, 5.37, 20.2], [4.02, 6.72, 20.64], [1.34, 6.72, 20.64], [-0.0, 3.08, 22.02], [-2.68, 4.98, 22.02], [-0.0, 5.32, 23.03], [-2.68, 2.74, 23.03], [-1.34, 4.03, 24.3], [1.34, 9.4, 24.3], [-1.34, 1.34, 24.34], [1.34, 6.72, 24.34], [2.68, 5.43, 25.61], [0.0, 8.01, 25.61], [2.68, 7.67, 26.62], [-0.0, 0.39, 26.62], [-1.05, 3.76, 28.07], [-3.69, 4.29, 28.07], [-2.65, 2.68, 28.45], [0.02, 5.38, 28.43], [1.12, 6.97, 28.93], [3.8, 6.46, 28.92], [-2.5, 3.07, 30.35], [0.29, 10.33, 30.31], [-2.82, 5.03, 31.29], [0.35, 2.94, 31.25], [-3.95, 4.35, 32.88], [-1.08, 4.17, 32.56], [-3.17, 5.83, 52.68], [0.61, 1.96, 51.35], [-2.37, 5.06, 51.26], [-0.84, 5.9, 50.81], [1.5, 3.4, 50.17], [-3.54, 5.84, 50.03], [-2.13, 3.15, 50.78], [-0.26, 9.1, 50.29], [-0.85, 1.06, 49.66], [0.5, 5.03, 49.02], [-2.03, 7.81, 49.25], [0.33, 10.22, 49.04], [-2.11, 2.36, 48.99], [-3.57, 3.61, 48.39], [-0.91, 6.43, 47.78], [-0.89, 3.23, 47.89], [-0.97, 9.67, 47.72], [2.36, 6.34, 47.99], [-4.3, 6.36, 47.64], [1.71, 3.79, 47.13], [0.37, 7.75, 46.49], [-2.3, 5.12, 46.54], [0.42, 2.33, 46.52], [3.02, 5.06, 46.5], [-0.97, 1.08, 45.83], [-3.65, 3.76, 45.24], [1.71, 1.73, 45.24], [1.72, 5.83, 45.23], [3.75, 3.77, 45.24], [-0.33, 3.78, 45.25], [-0.97, 6.45, 44.64], [-5.02, 5.08, 43.97], [-2.34, 2.39, 43.96], [0.42, 5.06, 43.94], [-2.26, 7.75, 43.99], [1.71, 3.77, 43.29], [-0.97, 1.07, 42.69], [-0.97, 8.51, 42.69], [-0.97, 4.42, 42.69], [-3.01, 6.46, 42.68], [1.07, 6.46, 42.69], [-3.65, 3.77, 42.09], [0.4, 2.39, 41.43], [3.08, 5.09, 41.41], [0.32, 7.74, 41.39], [-2.37, 5.06, 41.44], [-0.97, 6.45, 40.74], [1.71, 3.76, 40.14], [1.71, 7.11, 40.14], [-3.65, 5.83, 40.14], [-1.61, 3.77, 40.14], [-0.33, 9.15, 40.15], [-0.97, 1.08, 39.55], [0.33, 5.13, 38.94], [-2.31, 7.82, 38.84], [-5.01, 5.12, 38.85], [2.97, 7.75, 38.84], [-3.65, 3.77, 38.3], [-0.95, 6.46, 37.7], [-0.93, 3.31, 37.64], [-0.94, 9.74, 37.61], [2.41, 6.39, 37.62], [-4.22, 6.4, 37.46], [1.87, 3.59, 36.9], [0.25, 7.78, 36.3], [-2.35, 5.13, 36.46], [0.23, 2.48, 36.46], [3.13, 5.0, 36.2], [-1.0, 1.18, 35.77], [-3.32, 3.4, 35.55], [1.74, 5.64, 35.03], [-1.24, 9.32, 34.96], [0.08, 3.46, 34.86], [-1.04, 6.15, 34.7], [-2.38, 2.45, 33.96], [0.23, 5.21, 33.8], [0.93, 6.64, 32.68]], "relaxed_positions_A": [[-1.41, 7.09, 7.8], [-4.09, 6.35, 7.8], [-2.46, 5.68, 8.85], [0.22, 2.38, 8.86], [-2.83, 7.49, 10.13], [-0.15, 5.94, 10.13], [-1.14, 9.15, 11.44], [1.54, 4.29, 11.44], [2.64, 2.68, 11.94], [-0.04, 5.38, 11.94], [1.06, 1.59, 12.4], [-1.62, 6.47, 12.4], [2.68, 3.08, 13.77], [0.0, 10.35, 13.77], [2.68, 5.32, 14.79], [0.0, 8.11, 14.79], [1.34, 4.03, 16.05], [4.02, 4.03, 16.05], [-4.02, 6.72, 16.09], [-1.34, 6.72, 16.09], [0.0, 0.05, 17.36], [-2.68, 8.01, 17.36], [0.0, 7.67, 18.37], [-2.68, 5.77, 18.37], [1.34, 4.03, 19.75], [-1.34, 9.4, 19.75], [0.0, 8.06, 20.2], [-2.68, 5.37, 20.2], [-1.34, 6.72, 20.64], [1.34, 1.34, 20.64], [0.0, 8.45, 22.02], [2.68, 4.98, 22.02], [0.0, 10.69, 23.03], [2.68, 2.74, 23.03], [4.02, 4.03, 24.3], [1.34, 4.03, 24.3], [-1.34, 6.72, 24.34], [-4.02, 6.72, 24.34], [-2.68, 5.43, 25.61], [0.0, 2.63, 25.61], [-2.68, 7.67, 26.62], [0.0, 5.77, 26.62], [-1.07, 9.17, 28.07], [1.6, 4.3, 28.0], [-2.65, 8.07, 28.46], [-5.32, 5.37, 28.47], [1.09, 1.65, 28.8], [-1.57, 6.43, 28.86], [2.6, 3.15, 30.27], [0.06, 4.87, 30.24], [2.31, 5.77, 31.22], [-0.69, 9.29, 32.85], [1.59, 4.07, 32.49], [3.96, 5.93, 32.61], [-1.41, 1.72, 7.8], [1.27, 6.35, 7.8], [2.91, 5.68, 8.85], [0.22, 7.75, 8.86], [2.53, 7.49, 10.13], [-0.15, 0.56, 10.13], [-1.14, 3.77, 11.44], [-3.82, 4.29, 11.44], [2.64, 8.05, 11.94], [5.32, 5.38, 11.94], [1.06, 6.96, 12.4], [3.74, 6.47, 12.4], [-2.68, 3.08, 13.77], [0.0, 4.98, 13.77], [-2.68, 5.32, 14.79], [0.0, 2.74, 14.79], [1.34, 9.4, 16.05], [-1.34, 4.03, 16.05], [1.34, 6.72, 16.09], [-1.34, 1.34, 16.09], [0.0, 5.43, 17.36], [2.68, 8.01, 17.36], [0.0, 2.29, 18.37], [2.68, 5.77, 18.37], [-4.02, 4.03, 19.75], [-1.34, 4.03, 19.75], [0.0, 2.69, 20.2], [2.68, 5.37, 20.2], [4.02, 6.72, 20.64], [1.34, 6.72, 20.64], [0.0, 3.08, 22.02], [-2.68, 4.98, 22.02], [0.0, 5.32, 23.03], [-2.68, 2.74, 23.03], [-1.34, 4.03, 24.3], [1.34, 9.4, 24.3], [-1.34, 1.34, 24.34], [1.34, 6.72, 24.34], [2.68, 5.43, 25.61], [0.0, 8.01, 25.61], [2.68, 7.67, 26.62], [0.0, 0.39, 26.62], [-1.07, 3.78, 28.05], [-3.72, 4.27, 28.04], [-2.65, 2.68, 28.44], [0.02, 5.38, 28.42], [1.13, 6.97, 28.9], [3.81, 6.47, 28.88], [-2.51, 3.07, 30.32], [0.26, 10.34, 30.28], [-2.83, 5.02, 31.29], [0.32, 2.95, 31.24], [-3.98, 4.32, 32.84], [-1.1, 4.16, 32.53], [-3.17, 5.82, 52.66], [0.62, 1.96, 51.34], [-2.37, 5.05, 51.25], [-0.84, 5.89, 50.8], [1.51, 3.4, 50.16], [-3.53, 5.83, 50.01], [-2.13, 3.14, 50.77], [-0.25, 9.09, 50.27], [-0.84, 1.05, 49.65], [0.51, 5.02, 49.0], [-2.03, 7.8, 49.23], [0.34, 10.22, 49.03], [-2.1, 2.35, 48.97], [-3.57, 3.6, 48.37], [-0.9, 6.42, 47.76], [-0.89, 3.22, 47.88], [-0.97, 9.66, 47.71], [2.36, 6.33, 47.98], [-4.3, 6.35, 47.62], [1.72, 3.78, 47.11], [0.38, 7.75, 46.48], [-2.3, 5.11, 46.53], [0.43, 2.32, 46.5], [3.03, 5.05, 46.48], [-0.96, 1.07, 45.82], [-3.64, 3.75, 45.22], [1.71, 1.73, 45.22], [1.72, 5.82, 45.22], [3.76, 3.77, 45.22], [-0.33, 3.77, 45.23], [-0.97, 6.45, 44.63], [-5.01, 5.07, 43.96], [-2.34, 2.39, 43.94], [0.43, 5.05, 43.93], [-2.25, 7.74, 43.97], [1.72, 3.76, 43.27], [-0.96, 1.07, 42.68], [-0.96, 8.51, 42.68], [-0.97, 4.41, 42.68], [-3.01, 6.46, 42.67], [1.08, 6.45, 42.68], [-3.65, 3.76, 42.08], [0.4, 2.39, 41.41], [3.08, 5.08, 41.39], [0.32, 7.73, 41.38], [-2.36, 5.05, 41.43], [-0.96, 6.45, 40.72], [1.72, 3.75, 40.13], [1.71, 7.1, 40.13], [-3.64, 5.82, 40.12], [-1.61, 3.77, 40.13], [-0.33, 9.14, 40.14], [-0.97, 1.07, 39.53], [0.34, 5.13, 38.95], [-2.28, 7.83, 38.84], [-5.01, 5.12, 38.86], [2.98, 7.76, 38.84], [-3.65, 3.76, 38.29], [-0.94, 6.46, 37.69], [-0.93, 3.29, 37.61], [-0.94, 9.73, 37.6], [2.44, 6.39, 37.6], [-4.24, 6.39, 37.45], [1.87, 3.6, 36.88], [0.28, 7.81, 36.32], [-2.35, 5.12, 36.45], [0.26, 2.48, 36.44], [3.16, 5.02, 36.19], [-0.99, 1.18, 35.74], [-3.32, 3.43, 35.52], [1.75, 5.64, 35.01], [-1.24, 9.31, 34.94], [0.08, 3.45, 34.82], [-1.05, 6.15, 34.66], [-2.35, 2.43, 33.99], [0.25, 5.21, 33.81], [0.93, 6.64, 32.66]], "largest_force_eV_per_A": 0.035}, "notes_on_the_results": {"warnings": ["Bi₂TeO₆'s bare levels, and so the dipole, are those of its partly filled plane, and may be far from a real surface's. So may the line-up, where the crystals hardly bond.", "In the slab of Ca₂Ta₂O₇, the elements' potentials have shifted from the bulk's by amounts that differ by 0.25 eV, and their mean places its edges.", "Ca₂Ta₂O₇'s bare levels, and so the dipole, are those of its partly filled plane, and may be far from a real surface's. So may the line-up, where the crystals hardly bond.", "The joined cell has rearranged, moving an atom of Bi in Bi₂TeO₆ by 2.1 Å, and another search could end elsewhere.", "Alone, the slab of Bi₂TeO₆ has rearranged, moving an atom of O by 2.2 Å. Its bare levels are that slab's, and the work is measured against it.", "Alone, the slab of Ca₂Ta₂O₇ has rearranged, moving an atom of O by 1.6 Å. Its bare levels are that slab's, and the work is measured against it."]}, "run_times": ["structure search with the learned potential PET-MAD and D3 (185 atoms): 539 s on 16 vCPUs (Intel Xeon).", "r²SCAN+rVV10 potentials and edges of a bulk crystal in our DFT code, 2 runs (18 to 22 atoms): 8 s each on 16 vCPUs (AMD EPYC).", "HSE06 band edges of a bulk crystal in our DFT code (18 atoms): 26 s on 16 vCPUs (Intel Xeon).", "HSE06 band edges of a bulk crystal in our DFT code (22 atoms): 15 s on 60 vCPUs (Intel Xeon).", "r²SCAN+rVV10 relaxation of a slab in our DFT code, 3 runs (77 to 185 atoms): 62 to 527 s each on 16 vCPUs (AMD EPYC).", "r²SCAN+rVV10 single point of a slab in our DFT code, 3 runs (77 to 185 atoms): 59 to 363 s each on 16 vCPUs (AMD EPYC)."]}